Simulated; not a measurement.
{"title": "Sn (adatom) + Al (top layer) → Sn (top layer) + Al (adatom), on AlAs(110)", "sort": "incorporation of an adatom", "process": "epitaxy on AlAs from the vapour, or its doping, pretreatment or contamination", "equation": "Sn (adatom) + Al (top layer) → Sn (top layer) + Al (adatom)", "surface": "AlAs(110): unreconstructed, and the face of cleavage rather than the usual one of growth. It is clean.", "series": [{"series": "incorporation of an adatom, as the dopant changes (its sublattice: cation sites; crystal: AlAs; face: (110); cover: none)", "what_changes": "the dopant", "here": "Sn"}, {"series": "incorporation of an adatom, as the crystal changes (dopant: Sn; its sublattice: cation sites; face: (110); cover: none)", "what_changes": "the crystal", "here": "AlAs"}], "method": {"slab": "The slab has 5 atomic layers, and was built at the bulk's r²SCAN+rVV10 lattice constants. Its lowest layer is held, as is the underside's ending of H. The top's reconstruction and cover were chosen, and weren't tested against others. For this record DFT relaxed all but the 24 held atoms of the slab's 73 (Al₃₀SnAs₃₀H₁₂), in a periodic cell of 12.02 by 11.33 Å at 90° (1.36 nm²) that is 25 Å high. Any DFT that went into making the slab beforehand, as for its lattice constants, was done in our DFT code, another plane-wave PAW code.", "dft": "Plane-wave PAW DFT in VASP 6.6.1, with a cutoff of 500 eV, a 2×2 mesh of k-points shifted from Γ by 0.5 and 0.5 of a step, Gaussian smearing of 0.02 eV and a dipole correction. The PAW datasets are VASP's Al, As_d, H_GW and Sn_d, whose projectors are applied in real space on slabs. Structures were converged on r²SCAN+rVV10's own forces, to 0.03 eV/Å unless a doubt says otherwise, by our optimiser, in which a learned potential only chooses the next point. Each energy is then a single point from a fresh start, with its total moment held at a whole number. Where a closed shell on a slab had orbitals that polarise easily, or a narrow gap, a start with opposed moments was tried too, and a triplet if that won, if the gap was narrow or, in r²SCAN+rVV10, if one atom had filled and empty levels close together. A molecule with a small gap was tried at other total moments. Other methods began from r²SCAN+rVV10's moments, and on a slab kept an open shell's total. The lowest state is given, and that search can miss a lower one. The values in HSE06-D3(BJ), rev-vdW-DF2 and RPBE are such single points on r²SCAN+rVV10's structures, and not those methods' own minima or saddles. RPBE has no dispersion term, so can put a state that dispersion binds, as it does a large adsorbed molecule, far too high. Short launches in RPBE start each run, seed its spins, and print the charges of r²SCAN+rVV10's orbitals, which they then hold still. Their energies and forces, of which VASP can warn, aren't used.", "search": "Where a state's sites or forms were searched, that was done with the potential PET-MAD (PET-MAD-S 1.6, learned from r²SCAN without spin), with D3(BJ) added. DFT relaxed the lowest few, and its lowest is given, passing over any that were seen to have split or swapped atoms. A lower form may exist."}, "known_errors": ["This sort of energy hasn't been checked against measurements. These checks, and any counts of repeated searches, are from calculations in our DFT code, another code. On our DFT code's structures for 81 cases, VASP's barriers and energies differed from that code's by a mean 0.016 eV in r²SCAN+rVV10 (1.4% of their mean size), by 0.009 eV or less in HSE06-D3(BJ) and RPBE (under 1%), and by 0.031 eV in rev-vdW-DF2 (3%). In the 38 quickest of 64 cases that were repeated whole, r²SCAN+rVV10's values differed by a median 0.013 eV (1%). But three of those searches ended with another path or site, and had values up to fourfold, or 1.5 eV, apart.", "In our DFT code, a finer k-mesh moved barriers and reaction energies by under 0.01 eV on average (under 1%), and by 0.17 eV at most.", "Energies are electronic ones, extrapolated to no smearing, with no zero-point, thermal or entropy terms and no spin–orbit coupling. They hold for this slab and coverage, and the slab's size wasn't varied for this case."], "values": [{"quantity": "incorporation energy", "definition": "The change in energy as an adatom of Sn and one Al atom of the top layer swap roles, which is negative where that is favoured. Each adatom is in the lowest place that was found near the site, other than those in which it enters the lattice, which can be lower. No path between the two was calculated.", "eV": {"r²SCAN+rVV10": 0.4, "HSE06-D3(BJ)": 0.29, "rev-vdW-DF2": 0.3, "RPBE": 0.32}, "agreement": "The slab's 3 methods with dispersion agree on the sign, and span 0.11 eV, or 28% of r²SCAN+rVV10's value. RPBE, without dispersion, has the same sign as r²SCAN+rVV10."}], "notes": ["HSE06-D3(BJ)'s exact exchange is on VASP's coarser grid (PRECFOCK = Fast). "], "states": {"about": "All of these are r²SCAN+rVV10's, unless a key names another method. An atom's number is its place in the cell, and a bonded neighbour is any atom within about 1.3 times the sum of the covalent radii, which at a saddle can be a mere contact. A slab's gap and edges are those of the whole thin slab at its k-points, surface states and underside included, so they aren't the material's own. Those points omit Γ, so they can overstate even the slab's gap, and serve only to compare states. The dipole is the whole cell's, and is positive where its positive end is on top. Bader's charges are from VASP's smooth valence density, in basins that critic2 found, and in tests lay up to 0.23 e from those of our DFT code (about 6% of Si's, and 10% of H's). ", "each": [{"state": "Sn as an adatom", "formula": "Al₃₀SnAs₃₀H₁₂", "forms_relaxed_by_dft": 3, "bonded_neighbours_Å": {"Sn73": "Al7 2.83, Al8 2.83, As4 2.97, As10 3.03", "Al8": "As5 2.43, As20 2.46, As4 2.47, Sn73 2.83"}, "bader_charges_e": {"Sn73": 0.0, "Al8": 1.77}, "gap_eV": {"r²SCAN+rVV10": 1.26, "HSE06-D3(BJ)": 1.62}, "band_edges_from_the_vacuum_eV": {"r²SCAN+rVV10": {"highest_filled": -5.16, "lowest_empty": -3.9}, "HSE06-D3(BJ)": {"highest_filled": -5.29, "lowest_empty": -3.67}}, "dipole_e_Å": 0.21, "positions_Å": "As4 2.00 4.03 15.43; As5 6.00 4.05 15.58; Al7 -0.03 5.40 15.13; Al8 4.03 5.40 15.13; As10 2.00 9.60 15.38; As20 4.02 6.99 13.25; Sn73 2.00 6.79 16.52"}, {"state": "Sn in the top layer, and the Al atom that it displaced as an adatom nearby", "formula": "Al₃₀SnAs₃₀H₁₂", "forms_relaxed_by_dft": 7, "bonded_neighbours_Å": {"Al73": "As5 2.55, As6 2.64, As15 2.95, Al3 2.61", "Sn8": "As4 2.73, As20 2.75, As5 2.90"}, "bader_charges_e": {"Al73": 0.76, "Sn8": 0.67}, "gap_eV": {"r²SCAN+rVV10": 1.71, "HSE06-D3(BJ)": 2.03}, "band_edges_from_the_vacuum_eV": {"r²SCAN+rVV10": {"highest_filled": -5.38, "lowest_empty": -3.67}, "HSE06-D3(BJ)": {"highest_filled": -5.53, "lowest_empty": -3.51}}, "dipole_e_Å": 0.2, "positions_Å": "Al3 8.03 -0.21 15.21; As4 1.98 3.88 15.59; As5 6.16 3.94 15.43; As6 9.93 4.01 15.37; Sn8 3.94 5.77 15.84; As15 8.01 1.29 13.19; As20 4.02 6.96 13.37; Al73 8.02 2.29 15.97"}]}, "run_times": ["relaxations with the learned potential PET-MAD and D3(BJ), 2 runs (73 atoms): 59 to 81 s each on 8 vCPUs (AMD EPYC).", "r²SCAN+rVV10 relaxation in VASP, with the learned potential PET-MAD choosing the steps, 10 runs (73 atoms): 488 to 1,284 s each on 32 vCPUs (AMD EPYC, Intel Xeon).", "r²SCAN+rVV10 single point in VASP, after a rough start in RPBE, 10 runs (73 atoms): 1,002 to 3,317 s each on 32 vCPUs (AMD EPYC, Intel Xeon).", "rev-vdW-DF2 single point in VASP, after a rough start in RPBE, 2 runs (73 atoms): 916 to 2,796 s each on 32 vCPUs (AMD EPYC).", "RPBE single point in VASP, after a rough start in RPBE, 2 runs (73 atoms): 436 to 638 s each on 32 vCPUs (AMD EPYC, Intel Xeon).", "HSE06-D3(BJ) single point in VASP, after a rough start in RPBE, 2 runs (73 atoms): 9,999 to 11,350 s each on 32 vCPUs (AMD EPYC)."]}